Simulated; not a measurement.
{"material": "Pmc2₁ AlGaN₂(010) [wurtzite (10-10)] on P-3m1 Nd₂O₂Se(01-11)", "family": "junctions of semiconductors and insulators", "design": {"substrate": "Nd2O2Se", "film": "AlGaN2", "fit": 1}, "method": "One abrupt interface between two stoichiometric slabs in vacuum, at 0 K, with the film strained to the substrate. Indices are on the axes of each space group's standard setting. Each crystal was relaxed beforehand in r²SCAN+rVV10 in VASP. The learned potential PET-MAD ranked its faces and endings, and with D3 chose the arrangement, and but for magnetic metals and some other magnets set the film's thinning and inner displacements and each slab's far face, which DFT holds as they are. r²SCAN+rVV10 in our DFT code (PAW, 480 eV, dipole correction) relaxed up to 6 Å on each side of the interface, and the same atoms of each slab alone, for up to three pairs of endings. The values are those of the pair with the highest work of separation less the cost of its two cuts, which is the potential's less what the bare slabs gain in DFT. Band edges are those of the unstrained bulk crystals in HSE06, plus any spin–orbit shift from r²SCAN in VASP, lined up by the atoms' potentials in each slab's middle, and followed to the interface along any field there.", "check_against_measurements": {"summary": "The valence offsets were compared with published measurements on 103 pairs, whatever face was measured, and the conduction offsets on 40, many of them derived from measured gaps. They were 0.91 and 0.93 eV off (root mean square). Half of the valence offsets were within 0.38 eV, but 19 missed by over 1 eV, and the worst by 3.9 eV. Sorted afterwards, those with a face that is said to be made neutral by a partly filled plane, or with a warning of a field, did no better than predicting no change, and those with a gap of over 6 eV were about 1.2 eV off. The work and the dipole are unchecked. About a fifth of the library was added after this comparison: most of its magnets, ordered alloys and semimetals, every crystal of over 24 atoms, and those with Pr, Nd or a noble gas.", "properties": {"valence offset": {"bar": "missed, with a mean error in a change of 0.92 eV, against a bar of 0.35 and 1.76 for predicting no change", "least_change_taken_as_resolved": "0.95 eV"}, "conduction offset": {"bar": "missed, with a mean error in a change of 0.70 eV, against a bar of 0.35 and 1.42 for predicting no change", "least_change_taken_as_resolved": "0.95 eV"}}}, "warnings": ["Under this face, AlGaN₂'s ordered cell has planes with unlike shares of Ga and Al, where a random alloy's are alike. So its bare levels and the values belong to this ordering and ending, and needn't be the alloy's.", "The 4f electrons of Nd are held in the core, as for a trivalent atom, by pslibrary's PAW files with an added f projector that was set by agreement with VASP.", "In real Nd₂O₂Se, 4f levels can lie inside this gap, which may then be narrower, and neither code has them.", "AlGaN₂ is a small ordered cell, which stands for a crystal whose mixed atoms are usually disordered. Its gap and band edges may differ from a random one's by a few tenths of an eV.", "Nothing tests how far the two crystals would react in time, or whether this interface could be grown. Other faces, endings or oxygen contents can give very different values."], "caution": "Some of these results are doubtful; see the notes after them.", "substrate": {"formula": "Nd2O2Se", "space_group": "P-3m1", "lattice_lengths_A": [3.991, 3.991, 7.023], "face": "(01-11)", "cells_in_the_ending": 1, "outer_planes_before_relaxing": "O, Nd₂Se at 0.9 Å, O at 1.8 Å", "on_the_relaxed_bare_face": "each element's outermost atom lies at a depth of 0.0 Å for O, 0.5 Å for Se and 0.6 Å for Nd", "hse06_gap_eV": 2.98, "r2scan_rvv10_gap_without_spin_orbit_coupling_eV": 2.46, "spin_orbit_coupling_included": true, "bare_ionisation_energy_eV": 5.23, "bare_electron_affinity_eV": 2.24}, "film": {"formula": "AlGaN2", "space_group": "Pmc2_1", "lattice_lengths_A": [3.141, 5.435, 5.088], "face": "(010)", "cells_in_the_ending": 1, "outer_planes_before_relaxing": "GaN, AlN at 0.9 Å, AlN at 2.7 Å", "on_the_relaxed_bare_face": "each element's outermost atom lies at a depth of 0.0 Å for N, 0.2 Å for Ga and 0.8 Å for Al", "note": "The lattice lengths are the unstrained crystal's, and the bare levels the strained film's.", "hse06_gap_eV": 4.39, "r2scan_rvv10_gap_without_spin_orbit_coupling_eV": 3.55, "spin_orbit_coupling_included": true, "bare_ionisation_energy_eV": 6.77, "bare_electron_affinity_eV": 2.38}, "fit": "4 cells of AlGaN₂(010) on 2 of Nd₂O₂Se(01-11), with [201] along [2-1-10], in 62.5 Å² and 188 atoms; the film is strained by +1.0% and −3.2% in the plane and +0.7% along its normal", "values": {"valence_offset_eV": -1.21, "conduction_offset_eV": 0.2, "work_of_separation_J_per_m2": 1.02, "shortest_distance_across_A": 1.87, "interface_dipole_eV": 0.34, "alignment": "straddling (type I), with the lower conduction edge in Nd₂O₂Se and the higher valence edge in Nd₂O₂Se"}, "standard_errors": {}, "definitions": {"valence_offset_eV": "The film's valence edge less the substrate's.", "conduction_offset_eV": "The film's conduction edge less the substrate's.", "work_of_separation_J_per_m2": "The energy to part the interface into two relaxed slabs, with the film still strained.", "shortest_distance_across_A": "The shortest distance between an atom of the substrate and one of the film.", "interface_dipole_eV": "How far joining raises the film's levels against the substrate's, from where a common vacuum level puts them."}, "search": ["the learned potential PET-MAD, with D3's dispersion, relaxed 32 placings, and has a work of separation of 1.14 J/m² for this one", "Nd₂O₂Se ends, before relaxing and in one cell of its face, in O, Nd₂Se at 0.9 Å, O at 1.8 Å", "AlGaN₂ ends, before relaxing and in one cell of its face, in GaN, AlN at 0.9 Å, AlN at 2.7 Å", "AlGaN₂'s indices are on its ordered cell's axes, and its (010) is the (10-10) face of its parent wurtzite", "the potential has no spin, and was given La in place of Nd"], "other_endings": [], "bonding": "shortest distance across 1.87 Å (Ga–O, the film's atom first); contacts within 1.17 times their covalent radii and 0.7 Å of both atoms' shortest: Ga–O 1.6 per nm² at 1.87 Å, Ga–Se 1.6 per nm² at 2.52 Å, N–Nd 3.2 per nm² at 2.73–2.94 Å, Ga–Nd 3.2 per nm² at 3.42–3.63 Å, Al–Nd 1.6 per nm² at 3.54 Å", "structure": {"cell_A": [[-7.981, 0.0, 0.0], [1.995, -7.827, 0.0], [0.0, 0.0, 53.76]], "symbols": "O Nd Se Nd O O Nd Se Nd O O Nd Se Nd O O Nd Se Nd O O Nd Se Nd O O Nd Se Nd O O Nd Se Nd O O Nd Se Nd O O Nd Se Nd O O Nd Se Nd O O Nd Se Nd O O Nd Se Nd O Ga N Al N N Al N Ga Ga N Al N N Al N Ga Ga N Al N N Al N Ga Ga N Al N N Al N Ga Ga N Al N N Al N Ga Ga N Al N N Al N Ga Ga N Al N N Al N Ga Ga N Al N N Al N Ga Ga N Al N N Al N Ga Ga N Al N N Al N Ga Ga N Al N N Al N Ga Ga N Al N N Al N Ga Ga N Al N N Al N Ga Ga N Al N N Al N Ga Ga N Al N N Al N Ga Ga N Al N N Al N Ga", "substrate_atoms": 60, "positions_from_the_learned_potential_A": [[-5.99, -4.56, 7.28], [-0.01, -5.63, 7.86], [-0.0, -0.2, 7.8], [-5.99, -2.49, 8.25], [-0.0, -3.52, 9.05], [-0.0, -6.14, 10.23], [-5.99, -7.21, 11.01], [-5.99, -1.69, 11.18], [-0.0, -4.02, 11.37], [-5.99, -5.1, 12.15], [-5.99, -7.7, 13.44], [-5.99, -0.92, 14.21], [-0.0, -3.25, 14.35], [-5.99, -5.58, 14.49], [0.0, -6.63, 15.25], [-5.99, -1.4, 16.54], [0.0, -2.45, 17.31], [-5.99, -4.78, 17.45], [-0.0, -7.1, 17.59], [0.0, -0.32, 18.35], [0.0, -2.9, 19.69], [-5.95, -3.98, 20.49], [0.04, -6.26, 20.63], [-0.01, -0.86, 20.83], [-5.9, -1.82, 21.51], [-5.76, -4.49, 22.87], [-0.02, -5.29, 23.42], [-1.93, -7.75, 23.62], [-5.96, -2.29, 23.79], [0.01, -3.02, 23.11], [-2.0, -4.56, 7.28], [-4.0, -5.63, 7.86], [-3.99, -0.2, 7.8], [-2.0, -2.49, 8.25], [-3.99, -3.52, 9.05], [-3.99, -6.14, 10.23], [-2.0, -7.21, 11.01], [-2.0, -1.69, 11.18], [-3.99, -4.02, 11.37], [-2.0, -5.1, 12.15], [-2.0, -7.7, 13.44], [-2.0, -0.92, 14.21], [-3.99, -3.25, 14.35], [-2.0, -5.58, 14.49], [-3.99, -6.63, 15.25], [-2.0, -1.4, 16.54], [-3.99, -2.45, 17.31], [-2.0, -4.78, 17.45], [-3.99, -7.1, 17.59], [-3.99, -0.32, 18.35], [-3.98, -2.92, 19.66], [-2.04, -3.97, 20.55], [-4.04, -6.32, 20.66], [-3.98, -0.72, 20.73], [-2.06, -1.8, 21.49], [-2.2, -4.49, 22.94], [-4.01, -5.56, 23.99], [1.87, -7.71, 24.16], [-2.0, -2.21, 23.94], [-4.0, -3.3, 24.76], [-2.62, -6.79, 46.26], [-1.53, -5.36, 46.48], [-2.47, -3.98, 45.7], [-1.34, -2.5, 45.58], [-2.82, -4.45, 43.85], [-3.95, -5.93, 43.76], [-0.05, -3.42, 42.93], [-1.22, -4.97, 42.91], [-2.71, -6.92, 41.06], [-1.54, -5.38, 41.03], [-2.46, -3.98, 40.15], [-1.33, -2.48, 40.11], [-2.82, -4.44, 38.37], [-3.95, -5.93, 38.33], [-0.04, -3.42, 37.46], [-1.21, -4.96, 37.42], [-2.71, -6.92, 35.59], [-1.54, -5.38, 35.55], [-2.46, -3.98, 34.68], [-1.33, -2.48, 34.64], [-2.82, -4.44, 32.89], [-3.95, -5.93, 32.86], [-0.04, -3.42, 31.98], [-1.21, -4.96, 31.95], [-2.71, -6.93, 30.11], [-1.53, -5.39, 30.06], [-2.46, -3.96, 29.26], [-1.31, -2.5, 29.17], [-2.84, -4.43, 27.46], [-3.98, -5.91, 27.43], [-0.05, -3.43, 26.38], [-1.14, -4.86, 26.83], [-2.12, -0.92, 46.26], [0.96, -7.32, 46.48], [0.03, -5.94, 45.7], [-6.83, -4.46, 45.58], [-0.33, -6.4, 43.85], [-3.45, -0.06, 43.76], [-5.54, -5.38, 42.93], [1.27, -6.93, 42.91], [-2.21, -1.05, 41.06], [0.96, -7.33, 41.03], [0.04, -5.93, 40.15], [-6.81, -4.44, 40.11], [-0.33, -6.4, 38.37], [-3.45, -0.06, 38.33], [-5.53, -5.38, 37.46], [1.28, -6.92, 37.42], [-2.21, -1.05, 35.59], [0.96, -7.33, 35.55], [0.04, -5.93, 34.68], [-6.81, -4.44, 34.64], [-0.33, -6.4, 32.89], [-3.45, -0.06, 32.86], [-5.53, -5.38, 31.98], [1.28, -6.92, 31.95], [-2.22, -1.06, 30.11], [0.94, -7.34, 30.1], [0.06, -5.95, 29.22], [-6.82, -4.45, 29.13], [-0.27, -6.43, 27.36], [-3.42, -0.08, 27.28], [-5.48, -5.35, 26.48], [1.42, -6.89, 26.5], [-5.11, -4.83, 46.26], [-4.02, -3.4, 46.48], [-4.96, -2.03, 45.7], [-3.83, -0.54, 45.58], [-5.32, -2.49, 43.85], [-6.45, -3.97, 43.76], [-2.54, -1.47, 42.93], [-3.72, -3.02, 42.91], [-5.21, -4.96, 41.06], [-4.03, -3.42, 41.03], [-4.95, -2.02, 40.15], [-3.82, -0.53, 40.11], [-5.31, -2.48, 38.37], [-6.45, -3.97, 38.33], [-2.53, -1.46, 37.46], [-3.71, -3.0, 37.42], [-5.21, -4.96, 35.59], [-4.03, -3.42, 35.55], [-4.95, -2.02, 34.68], [-3.82, -0.53, 34.64], [-5.31, -2.48, 32.89], [-6.45, -3.97, 32.86], [-2.53, -1.46, 31.98], [-3.71, -3.0, 31.95], [-5.23, -4.96, 30.12], [-4.04, -3.42, 30.08], [-4.94, -2.01, 29.24], [-3.81, -0.53, 29.14], [-5.35, -2.49, 27.42], [-6.45, -4.0, 27.3], [-2.49, -1.48, 26.5], [-3.69, -2.94, 26.57], [0.38, -2.88, 46.26], [-6.52, -1.45, 46.48], [-7.46, -0.07, 45.7], [-4.33, -6.41, 45.58], [-7.81, -0.53, 43.85], [-0.96, -2.01, 43.76], [-3.04, -7.34, 42.93], [-6.21, -1.06, 42.91], [0.28, -3.0, 41.06], [-6.52, -1.46, 41.03], [-7.44, -0.06, 40.15], [-4.32, -6.4, 40.11], [-7.81, -0.53, 38.37], [-0.96, -2.02, 38.33], [-3.03, -7.33, 37.46], [-6.2, -1.05, 37.42], [0.28, -3.0, 35.59], [-6.52, -1.46, 35.55], [-7.44, -0.06, 34.68], [-4.32, -6.4, 34.64], [-7.81, -0.53, 32.89], [-0.96, -2.02, 32.86], [-3.03, -7.33, 31.98], [-6.2, -1.05, 31.95], [0.29, -3.02, 30.11], [-6.52, -1.47, 30.08], [-7.46, -0.05, 29.28], [-4.33, -6.4, 29.21], [-7.83, -0.54, 27.49], [-0.96, -2.03, 27.35], [-3.04, -7.26, 26.58], [-6.11, -0.86, 26.87]], "relaxed_positions_A": [[-5.99, -4.56, 7.28], [-0.01, -5.63, 7.86], [-0.0, -0.2, 7.8], [-5.99, -2.49, 8.25], [-0.0, -3.52, 9.05], [-0.0, -6.14, 10.23], [-5.99, -7.21, 11.01], [-5.99, -1.69, 11.18], [-0.0, -4.02, 11.37], [-5.99, -5.1, 12.15], [-5.99, -7.7, 13.44], [-5.99, -0.92, 14.21], [0.0, -3.25, 14.35], [-5.99, -5.58, 14.49], [0.0, -6.63, 15.25], [-5.99, -1.4, 16.54], [0.0, -2.45, 17.31], [-5.99, -4.78, 17.45], [0.0, -7.1, 17.59], [0.0, -0.32, 18.35], [-0.01, -2.93, 19.64], [-5.95, -3.98, 20.4], [0.02, -6.26, 20.54], [-0.01, -0.87, 20.71], [-5.94, -1.83, 21.41], [-5.8, -4.51, 22.74], [-0.04, -5.33, 23.25], [-1.96, -7.76, 23.54], [-5.97, -2.33, 23.63], [-0.02, -3.07, 23.09], [-2.0, -4.56, 7.28], [-4.0, -5.63, 7.86], [-3.99, -0.2, 7.8], [-2.0, -2.49, 8.25], [-3.99, -3.52, 9.05], [-3.99, -6.14, 10.23], [-2.0, -7.21, 11.01], [-2.0, -1.69, 11.18], [-3.99, -4.02, 11.37], [-2.0, -5.1, 12.15], [-2.0, -7.7, 13.44], [-2.0, -0.92, 14.21], [-3.99, -3.25, 14.35], [-2.0, -5.58, 14.49], [-3.99, -6.63, 15.25], [-2.0, -1.4, 16.54], [-3.99, -2.45, 17.31], [-2.0, -4.78, 17.45], [-3.99, -7.1, 17.59], [-3.99, -0.32, 18.35], [-3.99, -2.93, 19.63], [-2.04, -3.95, 20.48], [-4.04, -6.33, 20.6], [-4.0, -0.75, 20.67], [-2.05, -1.79, 21.42], [-2.21, -4.48, 22.82], [-4.04, -5.53, 23.79], [1.89, -7.75, 24.04], [-2.02, -2.22, 23.78], [-4.01, -3.32, 24.63], [-2.58, -6.8, 46.16], [-1.49, -5.37, 46.37], [-2.43, -3.99, 45.59], [-1.3, -2.51, 45.48], [-2.79, -4.45, 43.74], [-3.92, -5.93, 43.66], [-0.01, -3.43, 42.82], [-1.19, -4.98, 42.8], [-2.67, -6.92, 40.96], [-1.5, -5.38, 40.92], [-2.42, -3.98, 40.05], [-1.29, -2.49, 40.01], [-2.78, -4.45, 38.27], [-3.92, -5.94, 38.23], [-0.0, -3.42, 37.36], [-1.18, -4.97, 37.32], [-2.67, -6.92, 35.48], [-1.5, -5.38, 35.45], [-2.42, -3.98, 34.57], [-1.29, -2.49, 34.54], [-2.78, -4.45, 32.79], [-3.92, -5.94, 32.75], [-0.0, -3.42, 31.88], [-1.18, -4.97, 31.84], [-2.67, -6.94, 29.99], [-1.49, -5.39, 29.96], [-2.43, -3.97, 29.14], [-1.28, -2.51, 29.07], [-2.82, -4.45, 27.35], [-3.95, -5.92, 27.31], [-0.02, -3.46, 26.33], [-1.12, -4.89, 26.7], [-2.08, -0.93, 46.16], [1.0, -7.32, 46.37], [0.06, -5.95, 45.59], [-6.79, -4.46, 45.48], [-0.29, -6.41, 43.74], [-3.42, -0.06, 43.66], [-5.5, -5.39, 42.82], [1.31, -6.94, 42.8], [-2.18, -1.05, 40.96], [0.99, -7.34, 40.92], [0.07, -5.94, 40.05], [-6.78, -4.45, 40.01], [-0.29, -6.4, 38.27], [-3.42, -0.07, 38.23], [-5.49, -5.38, 37.36], [1.32, -6.92, 37.32], [-2.18, -1.05, 35.48], [0.99, -7.34, 35.45], [0.07, -5.94, 34.57], [-6.78, -4.45, 34.54], [-0.29, -6.4, 32.79], [-3.42, -0.07, 32.75], [-5.49, -5.38, 31.88], [1.32, -6.92, 31.84], [-2.18, -1.07, 29.99], [0.97, -7.35, 30.0], [0.09, -5.96, 29.11], [-6.78, -4.46, 29.03], [-0.24, -6.45, 27.26], [-3.39, -0.11, 27.17], [-5.45, -5.38, 26.36], [1.44, -6.91, 26.38], [-5.07, -4.84, 46.16], [-3.99, -3.41, 46.37], [-4.92, -2.03, 45.59], [-3.8, -0.55, 45.48], [-5.28, -2.49, 43.74], [-6.41, -3.98, 43.66], [-2.51, -1.47, 42.82], [-3.68, -3.02, 42.8], [-5.17, -4.97, 40.96], [-3.99, -3.43, 40.92], [-4.91, -2.02, 40.05], [-3.78, -0.53, 40.01], [-5.28, -2.49, 38.27], [-6.41, -3.98, 38.23], [-2.5, -1.47, 37.36], [-3.67, -3.01, 37.32], [-5.17, -4.97, 35.48], [-3.99, -3.43, 35.45], [-4.91, -2.02, 34.57], [-3.78, -0.53, 34.54], [-5.28, -2.49, 32.79], [-6.41, -3.98, 32.75], [-2.5, -1.47, 31.88], [-3.67, -3.01, 31.84], [-5.19, -4.96, 30.01], [-4.01, -3.43, 29.98], [-4.91, -2.03, 29.12], [-3.77, -0.55, 29.03], [-5.33, -2.5, 27.31], [-6.42, -4.02, 27.19], [-2.47, -1.51, 26.38], [-3.67, -2.96, 26.43], [0.41, -2.88, 46.16], [-6.48, -1.45, 46.37], [-7.42, -0.08, 45.59], [-4.3, -6.42, 45.48], [-7.77, -0.54, 43.74], [-0.92, -2.02, 43.66], [-3.01, -7.34, 42.82], [-6.18, -1.06, 42.8], [0.32, -3.01, 40.96], [-6.49, -1.47, 40.92], [-7.41, -0.07, 40.05], [-4.28, -6.4, 40.01], [-7.77, -0.53, 38.27], [-0.92, -2.02, 38.23], [-3.0, -7.34, 37.36], [-6.17, -1.05, 37.32], [0.32, -3.01, 35.48], [-6.49, -1.47, 35.45], [-7.41, -0.07, 34.57], [-4.28, -6.4, 34.54], [-7.77, -0.53, 32.79], [-0.92, -2.02, 32.75], [-3.0, -7.34, 31.88], [-6.17, -1.05, 31.84], [0.32, -3.02, 30.0], [-6.49, -1.48, 29.98], [-7.43, -0.06, 29.17], [-4.3, -6.41, 29.11], [-7.81, -0.56, 27.39], [-0.94, -2.05, 27.23], [-3.01, -7.28, 26.51], [-6.1, -0.88, 26.73]], "largest_force_eV_per_A": 0.045}, "notes_on_the_results": {"warnings": ["The joined cell has rearranged, moving an atom of O in Nd₂O₂Se by 1.5 Å, and another search could end elsewhere."]}, "run_times": ["structure search with the learned potential PET-MAD and D3 (188 atoms): 625 s on 16 vCPUs (AMD EPYC).", "r²SCAN+rVV10 potentials and edges of a bulk crystal in our DFT code, 2 runs (5 to 8 atoms): 5 s each on 16 vCPUs (AMD EPYC).", "HSE06 band edges of a bulk crystal in our DFT code (5 atoms): 28 s on 16 vCPUs (AMD EPYC).", "HSE06 band edges of a bulk crystal in our DFT code (8 atoms): 7 s on 16 vCPUs (AMD EPYC).", "r²SCAN+rVV10 relaxation of a slab in our DFT code, 3 runs (60 to 188 atoms): 64 to 395 s each on 16 vCPUs (AMD EPYC, Intel Xeon).", "r²SCAN+rVV10 single point of a slab in our DFT code, 3 runs (60 to 188 atoms): 109 to 624 s each on 16 vCPUs (Intel Xeon)."]}